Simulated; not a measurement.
{"series": "Diffusion of Ru in place of Cu, with one Cu vacancy, along grain boundaries of CuAl2 (θ phase)", "what_changes": "the boundary", "about": "These values are gathered from the members' own records, and the series may have further members that aren't given here. A pair of members is compared in the methods that have both. The methods disagree on it if two put it in opposite orders, each by more than any stated margin, and it's otherwise too close to tell if one is within that margin. Signs are counted likewise. A percentage is null where the mean size is within the margin. Agreement between methods doesn't show that they're right.", "quantities": [{"quantity": "migration barrier in the easiest direction, in eV", "methods_and_checks": ["r²SCAN forms and saddles in the DFT code, from a learned potential's search, with the other methods as single points on those structures, scaled to their own lattices. They're at 0 K, with one defect in a small periodic cell. Each migration barrier counts from the lowest state in its own cell, so a boundary that binds the mover can have a higher one than the crystal and still carry more. A migration barrier leaves out the cost of forming the defect. Antisites weren't sought beside a guest, while one of the host's own defects stands for any small group that was found with that atom less or more. Too few measurements could be compared to pass or fail our migration barriers in conducting compounds. The mean error of r²SCAN was 1.56 eV for 3 loosely measured activation energies of guests in films of TiN (205% of their size, with all of ours too high). Such measurements disagree widely, and a film may have open gaps between its grains."], "members": [{"member": "(112)[1-10] symmetric tilt boundary", "note": "For Ru in place of Cu, with one Cu vacancy, at the boundary: its route along [1-10] passes a form with an atom on another element's site, and such routes weren't sought systematically. At the boundary a lone Cu vacancy's lowest route passes through antisites in r²SCAN. Those weren't sought systematically beside the guest, so the guest's barrier may be too high, and its values don't compare with that vacancy's.", "r²SCAN": 2.72, "PBEsol": 2.72, "RPBE": 2.42}, {"member": "Σ5 (310)[001] symmetric tilt boundary", "note": "At the boundary its lowest form is Al on Cu and an empty site of Al, which in r²SCAN is 0.28 eV under the lowest listed one with no antisite. For Ru in place of Cu, with one Cu vacancy, at the boundary: its lowest form has an atom on another element's site, and might come apart. Such forms weren't sought systematically, so other cells may have one that was missed. In r²SCAN, at the relaxations' settings, it lies 0.26 eV under the lowest relaxed form with none, from which its barriers would be that much lower. The relaxed hops of its routes don't pass that form, so its barriers assume equilibrium between the forms, and leaving it may take more. For Ru in place of Cu, with one Cu vacancy, at the boundary: its route along [001] passes a form with an atom on another element's site, and such routes weren't sought systematically. At the boundary a lone Cu vacancy's lowest route passes through antisites in r²SCAN. Those weren't sought systematically beside the guest, so the guest's barrier may be too high, and its values don't compare with that vacancy's.", "r²SCAN": 1.75, "PBEsol": 1.68, "RPBE": 1.54}, {"member": "(211) twin boundary", "note": "For Ru in place of Cu, with one Cu vacancy, at the boundary: its route along [01-1] passes a form with an atom on another element's site, and such routes weren't sought systematically. At the boundary a lone Cu vacancy's lowest route passes through antisites in r²SCAN. Those weren't sought systematically beside the guest, so the guest's barrier may be too high, and its values don't compare with that vacancy's.", "r²SCAN": 1.63, "PBEsol": 1.6, "RPBE": 1.39}], "agreement": {"margin": 0.05, "all methods": {"on_each_member's_sign": {"agree": 3, "disagree": 0}, "on_each_pair's_order": {"agree": 3, "disagree": 0}}, "PBEsol against r²SCAN": {"on_each_member's_sign": {"agree": 3, "disagree": 0}, "on_each_pair's_order": {"agree": 3, "disagree": 0}, "mean_difference": -0.0333, "mean_absolute_difference_as_percent_of_the_mean_size": 1.6, "mean_absolute_difference_in_changes_between_members_as_percent_of_their_mean_size": 6.4}, "RPBE against r²SCAN": {"on_each_member's_sign": {"agree": 3, "disagree": 0}, "on_each_pair's_order": {"agree": 3, "disagree": 0}, "mean_difference": -0.25, "mean_absolute_difference_as_percent_of_the_mean_size": 12.3, "mean_absolute_difference_in_changes_between_members_as_percent_of_their_mean_size": 8.3}}}, {"quantity": "segregation energy of the lowest state, in eV (negative where it's bound)", "methods_and_checks": ["r²SCAN forms and saddles in the DFT code, from a learned potential's search, with the other methods as single points on those structures, scaled to their own lattices. They're at 0 K, with one defect in a small periodic cell. Each migration barrier counts from the lowest state in its own cell, so a boundary that binds the mover can have a higher one than the crystal and still carry more. A migration barrier leaves out the cost of forming the defect. Antisites weren't sought beside a guest, while one of the host's own defects stands for any small group that was found with that atom less or more. Too few measurements could be compared to pass or fail our migration barriers in conducting compounds. The mean error of r²SCAN was 1.56 eV for 3 loosely measured activation energies of guests in films of TiN (205% of their size, with all of ours too high). Such measurements disagree widely, and a film may have open gaps between its grains. "], "members": [{"member": "(112)[1-10] symmetric tilt boundary", "note": "For Ru in place of Cu, with one Cu vacancy, at the boundary: its route along [1-10] passes a form with an atom on another element's site, and such routes weren't sought systematically. For Ru in place of Cu, with one Cu vacancy, in the perfect crystal: its route in any direction passes a form with an atom on another element's site, and such routes weren't sought systematically. At the boundary a lone Cu vacancy's lowest route passes through antisites in r²SCAN. Those weren't sought systematically beside the guest, so the guest's barrier may be too high, and its values don't compare with that vacancy's.", "r²SCAN": -1.57, "PBEsol": -1.54, "RPBE": -1.36}, {"member": "Σ5 (310)[001] symmetric tilt boundary", "note": "At the boundary its lowest form is Al on Cu and an empty site of Al, which in r²SCAN is 0.28 eV under the lowest listed one with no antisite. For Ru in place of Cu, with one Cu vacancy, at the boundary: its lowest form has an atom on another element's site, and might come apart. Such forms weren't sought systematically, so other cells may have one that was missed. In r²SCAN, at the relaxations' settings, it lies 0.26 eV under the lowest relaxed form with none, from which its barriers would be that much lower. The relaxed hops of its routes don't pass that form, so its barriers assume equilibrium between the forms, and leaving it may take more. For Ru in place of Cu, with one Cu vacancy, at the boundary: its route along [001] passes a form with an atom on another element's site, and such routes weren't sought systematically. For Ru in place of Cu, with one Cu vacancy, in the perfect crystal: its route in any direction passes a form with an atom on another element's site, and such routes weren't sought systematically. At the boundary a lone Cu vacancy's lowest route passes through antisites in r²SCAN. Those weren't sought systematically beside the guest, so the guest's barrier may be too high, and its values don't compare with that vacancy's.", "r²SCAN": -0.5, "PBEsol": -0.43, "RPBE": -0.48}, {"member": "(211) twin boundary", "note": "For Ru in place of Cu, with one Cu vacancy, at the boundary: its route along [01-1] passes a form with an atom on another element's site, and such routes weren't sought systematically. For Ru in place of Cu, with one Cu vacancy, in the perfect crystal: its route in any direction passes a form with an atom on another element's site, and such routes weren't sought systematically. At the boundary a lone Cu vacancy's lowest route passes through antisites in r²SCAN. Those weren't sought systematically beside the guest, so the guest's barrier may be too high, and its values don't compare with that vacancy's.", "r²SCAN": -0.73, "PBEsol": -0.63, "RPBE": -0.59}], "agreement": {"margin": 0.05, "all methods": {"on_each_member's_sign": {"agree": 3, "disagree": 0}, "on_each_pair's_order": {"agree": 3, "disagree": 0}}, "PBEsol against r²SCAN": {"on_each_member's_sign": {"agree": 3, "disagree": 0}, "on_each_pair's_order": {"agree": 3, "disagree": 0}, "mean_difference": 0.0667, "mean_absolute_difference_as_percent_of_the_mean_size": 7.1, "mean_absolute_difference_in_changes_between_members_as_percent_of_their_mean_size": 6.5}, "RPBE against r²SCAN": {"on_each_member's_sign": {"agree": 3, "disagree": 0}, "on_each_pair's_order": {"agree": 3, "disagree": 0}, "mean_difference": 0.123, "mean_absolute_difference_as_percent_of_the_mean_size": 13.2, "mean_absolute_difference_in_changes_between_members_as_percent_of_their_mean_size": 17.8}}}, {"quantity": "migration barrier in the easiest direction less the perfect crystal's, in eV", "methods_and_checks": ["r²SCAN forms and saddles in the DFT code, from a learned potential's search, with the other methods as single points on those structures, scaled to their own lattices. They're at 0 K, with one defect in a small periodic cell. Each migration barrier counts from the lowest state in its own cell, so a boundary that binds the mover can have a higher one than the crystal and still carry more. A migration barrier leaves out the cost of forming the defect. Antisites weren't sought beside a guest, while one of the host's own defects stands for any small group that was found with that atom less or more. Too few measurements could be compared to pass or fail our migration barriers in conducting compounds. The mean error of r²SCAN was 1.56 eV for 3 loosely measured activation energies of guests in films of TiN (205% of their size, with all of ours too high). Such measurements disagree widely, and a film may have open gaps between its grains."], "members": [{"member": "(112)[1-10] symmetric tilt boundary", "note": "For Ru in place of Cu, with one Cu vacancy, at the boundary: its route along [1-10] passes a form with an atom on another element's site, and such routes weren't sought systematically. For Ru in place of Cu, with one Cu vacancy, in the perfect crystal: its route in any direction passes a form with an atom on another element's site, and such routes weren't sought systematically. At the boundary a lone Cu vacancy's lowest route passes through antisites in r²SCAN. Those weren't sought systematically beside the guest, so the guest's barrier may be too high, and its values don't compare with that vacancy's.", "r²SCAN": 0.94, "PBEsol": 0.92, "RPBE": 0.87}, {"member": "Σ5 (310)[001] symmetric tilt boundary", "note": "At the boundary its lowest form is Al on Cu and an empty site of Al, which in r²SCAN is 0.28 eV under the lowest listed one with no antisite. For Ru in place of Cu, with one Cu vacancy, at the boundary: its lowest form has an atom on another element's site, and might come apart. Such forms weren't sought systematically, so other cells may have one that was missed. In r²SCAN, at the relaxations' settings, it lies 0.26 eV under the lowest relaxed form with none, from which its barriers would be that much lower. The relaxed hops of its routes don't pass that form, so its barriers assume equilibrium between the forms, and leaving it may take more. For Ru in place of Cu, with one Cu vacancy, at the boundary: its route along [001] passes a form with an atom on another element's site, and such routes weren't sought systematically. For Ru in place of Cu, with one Cu vacancy, in the perfect crystal: its route in any direction passes a form with an atom on another element's site, and such routes weren't sought systematically. At the boundary a lone Cu vacancy's lowest route passes through antisites in r²SCAN. Those weren't sought systematically beside the guest, so the guest's barrier may be too high, and its values don't compare with that vacancy's.", "r²SCAN": -0.03, "PBEsol": -0.12, "RPBE": 0.0}, {"member": "(211) twin boundary", "note": "For Ru in place of Cu, with one Cu vacancy, at the boundary: its route along [01-1] passes a form with an atom on another element's site, and such routes weren't sought systematically. For Ru in place of Cu, with one Cu vacancy, in the perfect crystal: its route in any direction passes a form with an atom on another element's site, and such routes weren't sought systematically. At the boundary a lone Cu vacancy's lowest route passes through antisites in r²SCAN. Those weren't sought systematically beside the guest, so the guest's barrier may be too high, and its values don't compare with that vacancy's.", "r²SCAN": -0.15, "PBEsol": -0.2, "RPBE": -0.15}], "agreement": {"margin": 0.05, "all methods": {"on_each_member's_sign": {"agree": 2, "disagree": 0, "too_close_to_tell": 1}, "on_each_pair's_order": {"agree": 3, "disagree": 0}}, "PBEsol against r²SCAN": {"on_each_member's_sign": {"agree": 2, "disagree": 0, "too_close_to_tell": 1}, "on_each_pair's_order": {"agree": 3, "disagree": 0}, "mean_difference": -0.0533, "mean_absolute_difference_as_percent_of_the_mean_size": 14.3, "mean_absolute_difference_in_changes_between_members_as_percent_of_their_mean_size": 6.4}, "RPBE against r²SCAN": {"on_each_member's_sign": {"agree": 2, "disagree": 0, "too_close_to_tell": 1}, "on_each_pair's_order": {"agree": 3, "disagree": 0}, "mean_difference": -0.0133, "mean_absolute_difference_as_percent_of_the_mean_size": 8.9, "mean_absolute_difference_in_changes_between_members_as_percent_of_their_mean_size": 9.2}}}, {"quantity": "activation energy of that mover's dilute flux in the easiest direction less the perfect crystal's, in eV (with the segregation energy counted)", "methods_and_checks": ["r²SCAN forms and saddles in the DFT code, from a learned potential's search, with the other methods as single points on those structures, scaled to their own lattices. They're at 0 K, with one defect in a small periodic cell. Each migration barrier counts from the lowest state in its own cell, so a boundary that binds the mover can have a higher one than the crystal and still carry more. A migration barrier leaves out the cost of forming the defect. Antisites weren't sought beside a guest, while one of the host's own defects stands for any small group that was found with that atom less or more. Too few measurements could be compared to pass or fail our migration barriers in conducting compounds. The mean error of r²SCAN was 1.56 eV for 3 loosely measured activation energies of guests in films of TiN (205% of their size, with all of ours too high). Such measurements disagree widely, and a film may have open gaps between its grains. "], "members": [{"member": "(112)[1-10] symmetric tilt boundary", "note": "For Ru in place of Cu, with one Cu vacancy, at the boundary: its route along [1-10] passes a form with an atom on another element's site, and such routes weren't sought systematically. For Ru in place of Cu, with one Cu vacancy, in the perfect crystal: its route in any direction passes a form with an atom on another element's site, and such routes weren't sought systematically. At the boundary a lone Cu vacancy's lowest route passes through antisites in r²SCAN. Those weren't sought systematically beside the guest, so the guest's barrier may be too high, and its values don't compare with that vacancy's.", "r²SCAN": -0.63, "PBEsol": -0.62, "RPBE": -0.49}, {"member": "Σ5 (310)[001] symmetric tilt boundary", "note": "At the boundary its lowest form is Al on Cu and an empty site of Al, which in r²SCAN is 0.28 eV under the lowest listed one with no antisite. For Ru in place of Cu, with one Cu vacancy, at the boundary: its lowest form has an atom on another element's site, and might come apart. Such forms weren't sought systematically, so other cells may have one that was missed. In r²SCAN, at the relaxations' settings, it lies 0.26 eV under the lowest relaxed form with none, from which its barriers would be that much lower. The relaxed hops of its routes don't pass that form, so its barriers assume equilibrium between the forms, and leaving it may take more. For Ru in place of Cu, with one Cu vacancy, at the boundary: its route along [001] passes a form with an atom on another element's site, and such routes weren't sought systematically. For Ru in place of Cu, with one Cu vacancy, in the perfect crystal: its route in any direction passes a form with an atom on another element's site, and such routes weren't sought systematically. At the boundary a lone Cu vacancy's lowest route passes through antisites in r²SCAN. Those weren't sought systematically beside the guest, so the guest's barrier may be too high, and its values don't compare with that vacancy's.", "r²SCAN": -0.53, "PBEsol": -0.55, "RPBE": -0.48}, {"member": "(211) twin boundary", "note": "For Ru in place of Cu, with one Cu vacancy, at the boundary: its route along [01-1] passes a form with an atom on another element's site, and such routes weren't sought systematically. For Ru in place of Cu, with one Cu vacancy, in the perfect crystal: its route in any direction passes a form with an atom on another element's site, and such routes weren't sought systematically. At the boundary a lone Cu vacancy's lowest route passes through antisites in r²SCAN. Those weren't sought systematically beside the guest, so the guest's barrier may be too high, and its values don't compare with that vacancy's.", "r²SCAN": -0.88, "PBEsol": -0.83, "RPBE": -0.75}], "agreement": {"margin": 0.05, "all methods": {"on_each_member's_sign": {"agree": 3, "disagree": 0}, "on_each_pair's_order": {"agree": 2, "disagree": 0, "too_close_to_tell": 1}}, "PBEsol against r²SCAN": {"on_each_member's_sign": {"agree": 3, "disagree": 0}, "on_each_pair's_order": {"agree": 3, "disagree": 0}, "mean_difference": 0.0133, "mean_absolute_difference_as_percent_of_the_mean_size": 3.9, "mean_absolute_difference_in_changes_between_members_as_percent_of_their_mean_size": 20.0}, "RPBE against r²SCAN": {"on_each_member's_sign": {"agree": 3, "disagree": 0}, "on_each_pair's_order": {"agree": 2, "disagree": 0, "too_close_to_tell": 1}, "mean_difference": 0.107, "mean_absolute_difference_as_percent_of_the_mean_size": 15.7, "mean_absolute_difference_in_changes_between_members_as_percent_of_their_mean_size": 25.7}}}]}